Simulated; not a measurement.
{"formula": "K3PaSe8", "space_group": "I-42m", "property": "effective masses", "method": {"name": "r²SCAN+rVV10 without spin–orbit coupling or phonons, as the bare bands' conductivity masses, averaged over each edge's carriers at 300 K", "program": "The DFT code and BoltzTraP2 26.3.1"}, "notes": ["A carrier's mass is the harmonic mean over directions.", "The distance to the next band is the least at one k-point, among the states within 0.1 eV of the edge.", "In reality an actinide's 5f bands are much changed by spin–orbit coupling and by correlation, which are left out, so the figures for any edge that is made of them are only a rough guide.", "Coordinates of k are in the reciprocal axes of the conventional cell.", "The remaining notes are on the crystal's structure and ground state.", "Few compounds of Pa have been made, so a missing competing phase is likelier than usual.", "The gap in r²SCAN+rVV10 is typically 20 to 30% too narrow, by our tests.", "With spin–orbit coupling a gap in r²SCAN+rVV10 is usually too narrow, so it needn't be nearer the real one than the gap without."], "caution": "Some of these results are doubtful; see the notes after them.", "values": {"electron_mass_mₑ": 9.5, "electron_masses_by_direction_mₑ": {"in the ab plane": 11, "along c": 7.4}, "electron_density_of_states_mass_mₑ": 15, "effective_density_of_conduction_states_at_300_K_per_cm3": 1.4e+21, "conduction_bottom_at": "zone-boundary point k = (0.5, 0, 0.5)", "distance_to_the_next_conduction_band_eV": 0.0, "hole_mass_mₑ": 1.1, "hole_masses_by_direction_mₑ": {"in the ab plane": 1.4, "along c": 0.86}, "hole_density_of_states_mass_mₑ": 1.8, "effective_density_of_valence_states_at_300_K_per_cm3": 6.1e+19, "valence_top_at": "zone-boundary point k = (0.5, 0.5, 0)", "distance_to_the_next_valence_band_eV": 0.36}, "structure": {"cell": {"a": 8.638, "c": 9.974}, "sites": [["K", "2a", 0, 0, 0], ["K", "4d", 0, 0.5, 0.25], ["Pa", "2b", 0, 0, 0.5], ["Se", "8i", 0.146, 0.146, 0.2804], ["Se", "8i", 0.2334, 0.2334, 0.4942]], "relaxed_in": "r²SCAN+rVV10", "starting_structure": "a guess, made by putting other elements into another crystal's structure, and relaxing or resizing it with learned potentials"}, "ground_state": {"method": "r²SCAN+rVV10", "program": "dft", "energy_above_hull_meV_per_atom": 2, "magnetic_order": "none"}, "notes_on_the_results": {"notes": ["HSE06 puts the conduction bottom at zone-boundary point k = (0, 0, 1), so the electrons' masses may differ from these."], "on_the_method": {"known_error": "We have no test on bands as narrow as its electrons', whose masses depend strongly on the functional, and whose real carriers often hop as small polarons."}}, "run_times": {"this_property": ["r²SCAN+rVV10 single point with band energies (12 atoms, 3×3×3 k-mesh, bands at 27 k-points): 40 s on 4 vCPUs (Intel Xeon).", "r²SCAN+rVV10 single point with band energies, 4 runs (12 atoms, 3×3×3 k-mesh): from 30 s (bands at 115 k-points) to 85 s (bands at 320 k-points) on 16 vCPUs (Intel Xeon), summing to 3.6 min.", "BoltzTraP2, band interpolation and Boltzmann transport (12 atoms, 11 bands, 263 irreducible k-points): 5 s on 4 vCPUs (Intel Xeon).", "Together these used 61 vCPU-minutes."]}}